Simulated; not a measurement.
{"series": "Wet etching by H₃O⁺ (hydrolysis), with 3 further water molecules: Si(OH)–OSi(OH)₃, with OH or OSi(OH)₃ on the centre", "what_changes": "the number of OSi(OH)₃ groups on the centre", "about": "These values are gathered from the members' own records, and the series may have further members that aren't given here. A pair of members is compared in the methods that have both. The methods disagree on it if two put it in opposite orders, each by more than any stated margin, and it's otherwise too close to tell if one is within that margin. Signs are counted likewise. A percentage is null where the mean size is within the margin. Agreement between methods doesn't show that they're right.", "quantities": [{"quantity": "the free-energy barrier at 25 °C, in kJ/mol, as the largest rise from the separate reactants, their complex or an intermediate", "methods_and_checks": ["Each cluster is a free molecule, whose name gives the bond that breaks after a dash, or as atoms 1 and 2 of its SMILES, and one step's rate isn't a film's etch rate. The functionals' values are def2-TZVPD single points by PySCF 2.15.1, in SMD water unless another continuum is named, on B3LYP-D4's structures, which a learned potential proposed, and with B3LYP-D4's vibrations. Any CCSD(T) is Psi4 1.11's DLPNO, with MP2's correction to the basis limit and ωB97M-V's solvation. The separate reactants are the cluster alone, and the etchant with its waters, each at 1 mol/L but for water, which is pure. Every method's barrier is along the path whose top is the lowest found by ωB97M-V, though it may start from a minimum beside that path, and every method's highest free energy is on that same path, which needn't be the lowest by the other methods. These calculations missed their check against measurements. ωB97M-V's barriers are 13 kJ/mol (17%) off on average for molecules in water, and order 49 of 53 clearly different pairs rightly, but its differences are about as far off as the measured ones are large. Against films' etch rates it's 27 kJ/mol (30%) off for Si, Ge and their compounds, and 44 (54%) too low for metals' oxides. It orders only 24 of 35 clear pairs of films rightly, and wrongly makes nitride faster than silica in dilute HF, and Ge slower than Si in H₂O₂.", "H₃O⁺ has to stay beside the bond, and one of its own few waters attacks, so its barrier is probably higher than in a bath. ", "Water's own path also runs in such a bath, so a barrier above water's doesn't mean that this etchant slows the step."], "members": [{"member": "Si(OH)₃–OSi(OH)₃", "note": "Associative.", "PBE0-D3(BJ)": 89.9, "r²SCAN-D4": 83.6, "LC-ωPBE-D3(BJ)": 90.8, "CCSD(T)": 94.7, "ωB97M-V in C-PCM": 87.2}, {"member": "Si(OSi(OH)₃)(OH)₂–OSi(OH)₃", "note": "Associative.", "PBE0-D3(BJ)": 80.7, "r²SCAN-D4": 75.3, "LC-ωPBE-D3(BJ)": 85.0, "ωB97M-V in C-PCM": 77.9}, {"member": "Si(OSi(OH)₃)₂(OH)–OSi(OH)₃", "note": "Associative.", "PBE0-D3(BJ)": 96.8, "r²SCAN-D4": 91.4, "LC-ωPBE-D3(BJ)": 97.6, "ωB97M-V in C-PCM": 99.5}]}, {"quantity": "the path's highest free energy above the separate reactants at 25 °C, in kJ/mol", "methods_and_checks": ["Each cluster is a free molecule, whose name gives the bond that breaks after a dash, or as atoms 1 and 2 of its SMILES, and one step's rate isn't a film's etch rate. The functionals' values are def2-TZVPD single points by PySCF 2.15.1, in SMD water unless another continuum is named, on B3LYP-D4's structures, which a learned potential proposed, and with B3LYP-D4's vibrations. Any CCSD(T) is Psi4 1.11's DLPNO, with MP2's correction to the basis limit and ωB97M-V's solvation. The separate reactants are the cluster alone, and the etchant with its waters, each at 1 mol/L but for water, which is pure. Every method's barrier is along the path whose top is the lowest found by ωB97M-V, though it may start from a minimum beside that path, and every method's highest free energy is on that same path, which needn't be the lowest by the other methods. These calculations missed their check against measurements. ωB97M-V's barriers are 13 kJ/mol (17%) off on average for molecules in water, and order 49 of 53 clearly different pairs rightly, but its differences are about as far off as the measured ones are large. Against films' etch rates it's 27 kJ/mol (30%) off for Si, Ge and their compounds, and 44 (54%) too low for metals' oxides. It orders only 24 of 35 clear pairs of films rightly, and wrongly makes nitride faster than silica in dilute HF, and Ge slower than Si in H₂O₂.", "H₃O⁺ has to stay beside the bond, and one of its own few waters attacks, so its barrier is probably higher than in a bath. ", "Water's own path also runs in such a bath, so a barrier above water's doesn't mean that this etchant slows the step."], "members": [{"member": "Si(OH)₃–OSi(OH)₃", "PBE0-D3(BJ)": 89.9, "r²SCAN-D4": 83.6, "LC-ωPBE-D3(BJ)": 90.8, "CCSD(T)": 94.7, "ωB97M-V in C-PCM": 87.2}, {"member": "Si(OSi(OH)₃)(OH)₂–OSi(OH)₃", "PBE0-D3(BJ)": 80.7, "r²SCAN-D4": 75.3, "LC-ωPBE-D3(BJ)": 85.0, "ωB97M-V in C-PCM": 77.9}, {"member": "Si(OSi(OH)₃)₂(OH)–OSi(OH)₃", "PBE0-D3(BJ)": 96.8, "r²SCAN-D4": 91.4, "LC-ωPBE-D3(BJ)": 97.6, "ωB97M-V in C-PCM": 99.5}]}]}